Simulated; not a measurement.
{"series": "Ru in silicides, on a non-metal's site", "what_changes": "the host", "about": "These values are gathered from the members' own records, and the series may have further members that aren't given here. A pair of members is compared in the methods that have both. The methods disagree on it if two put it in opposite orders, each by more than any stated margin, and it's otherwise too close to tell if one is within that margin. Signs are counted likewise. A percentage is null where the mean size is within the margin. Agreement between methods doesn't show that they're right.", "quantities": [{"quantity": "the solution energy from the guest's element, with the replaced atom going to its own pure element, in eV", "methods_and_checks": [{"for": ["C49 TiSi₂ (Si site)", "TiSi (Si site)", "TiSi₂ (Si site)", "Ti₅Si₃ (Si site)", "CoSi₂ (Si site)", "NiSi (Si site)", "NiSi₂ (Si site)", "Ni₂Si (Si site)", "Ni₃Si (Si site)", "ZrSi₂ (Si site)", "NbSi₂ (Si site)", "MoSi₂ (Si site)", "Mo₃Si (Si site)", "RhSi (Si site)", "Pd₂Si (Si site)", "TaSi₂ (Si site)", "WSi₂ (Si site)", "IrSi (Si site)"], "about": "Calculated in the DFT code at 0 K, at r²SCAN's structures, which began from a learned potential's search. The other methods are single points. These solution energies haven't been checked against measurements."}, {"for": ["VSi₂ (Si site)", "CoSi (Si site)"], "about": "The other methods are single points. These solution energies haven't been checked against measurements."}], "members": [{"member": "C49 TiSi₂ (Si site)", "r²SCAN": -0.02, "PBEsol": 0.21, "RPBE": -0.07, "optB86b-vdW": 0.1}, {"member": "TiSi (Si site)", "r²SCAN": 1.56, "PBEsol": 1.82, "RPBE": 1.45, "optB86b-vdW": 1.6}, {"member": "TiSi₂ (Si site)", "r²SCAN": 1.25, "PBEsol": 1.56, "RPBE": 1.22, "optB86b-vdW": 1.33}, {"member": "Ti₅Si₃ (Si site)", "r²SCAN": 1.8, "PBEsol": 1.97, "RPBE": 1.68, "optB86b-vdW": 1.75}, {"member": "VSi₂ (Si site)"}, {"member": "CoSi (Si site)"}, {"member": "CoSi₂ (Si site)", "r²SCAN": 0.73, "PBEsol": 1.01, "RPBE": 0.69, "optB86b-vdW": 0.8}, {"member": "NiSi (Si site)", "r²SCAN": 2.48, "PBEsol": 2.69, "RPBE": 2.31, "optB86b-vdW": 2.46}, {"member": "NiSi₂ (Si site)", "r²SCAN": -0.34, "PBEsol": 0.07, "RPBE": 0.16, "optB86b-vdW": 0.07}, {"member": "Ni₂Si (Si site)", "r²SCAN": 3.01, "PBEsol": 3.29, "RPBE": 2.87, "optB86b-vdW": 2.99}, {"member": "Ni₃Si (Si site)", "r²SCAN": 3.09, "PBEsol": 3.48, "RPBE": 2.99, "optB86b-vdW": 3.13}, {"member": "ZrSi₂ (Si site)", "r²SCAN": 0.68, "PBEsol": 0.92, "RPBE": 0.64, "optB86b-vdW": 0.77}, {"member": "NbSi₂ (Si site)", "r²SCAN": 1.91, "PBEsol": 2.06, "RPBE": 1.75, "optB86b-vdW": 1.84}, {"member": "MoSi₂ (Si site)", "note": "Its own record lists a doubt.", "r²SCAN": 3.55, "PBEsol": 3.62, "RPBE": 3.22, "optB86b-vdW": 3.31}, {"member": "Mo₃Si (Si site)", "r²SCAN": 1.85, "PBEsol": 1.96, "RPBE": 1.67, "optB86b-vdW": 1.72}, {"member": "RhSi (Si site)", "r²SCAN": 3.96, "PBEsol": 4.19, "RPBE": 3.71, "optB86b-vdW": 3.84}, {"member": "Pd₂Si (Si site)", "r²SCAN": 3.33, "PBEsol": 4.12, "RPBE": 3.26, "optB86b-vdW": 3.69}, {"member": "TaSi₂ (Si site)", "r²SCAN": 1.5, "PBEsol": 1.64, "RPBE": 1.3, "optB86b-vdW": 1.42}, {"member": "WSi₂ (Si site)", "note": "Its own record lists a doubt.", "r²SCAN": 3.2, "PBEsol": 3.24, "RPBE": 2.82, "optB86b-vdW": 2.94}, {"member": "IrSi (Si site)", "r²SCAN": 3.61, "PBEsol": 3.79, "RPBE": 3.35, "optB86b-vdW": 3.43}]}]}